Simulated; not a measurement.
{"what": "One Ar atom of 50 eV hits Si(100)-(2×1), with one Br on each dimer atom, along the normal, as an ion from a plasma would", "aimed_at": "point 2 of an evenly scattered sequence", "series": "Other records change one of the energy, the projectile, the angle, the aim and the surface.", "method": "Born–Oppenheimer dynamics on r²SCAN forces from plane-wave PAW DFT in VASP, at a cutoff of 400 eV, with the PAW files Si_GW, H_GW, Br_GW and Ar_GW, the Γ point, Gaussian smearing of 0.08 eV and no dipole correction. Our script moved the atoms by velocity Verlet, with a varying time step. The slab was relaxed in r²SCAN, to forces of 0.04 eV/Å, and starts at rest, with no thermal or zero-point motion. The Ar arrives as a neutral atom with 50 eV far from the surface, and stands for an ion that has been neutralised on its way in. The atoms at the slab's back are on weak springs, with friction and a mass of at least 16 daltons, so that they take up the shock as a deep solid would. Atoms over 6.1 Å to the side of the first contact have a weaker friction, which takes up what would have spread sideways, unless the projectile has touched them or they're off their sites. Spin-polarised states are tried as atoms come loose. They're also tried every 70 steps while a bond is broken. If a trial's state is lower, and the atom or group that gains the moment is loose, that gets the difference back as motion, having been pulled back by too high a state. Otherwise the difference is lost. Whatever comes clear of the slab is taken out of the cell, and its energy is corrected for the rest of its way by calculating it and the slab apart. The run ends 60 fs after the last atom had 1 eV or was on its way out, or at a limit of time or steps. It goes on for up to 510 fs after the hardest collision while a halogen, or a projectile heavier than He, is driven in and most of the energy is potential, since it may then rebound. If a bond has changed, an atom other than H is over 2 Å from its place, or the slab has gained or lost an atom, it's then relaxed with its back held, which is a sudden quench.", "surface": "The slab was cut from the bulk crystal, with 7 atomic layers and an H-capped back. The lowest 2 layers and their H are held. For this impact it was repeated sideways, to 2 times the area and thickened by 2.7 Å of its crystal. The cell is Si₁₄₄Br₁₆H₃₂, over 236 Å², and 13.7 Å thick. Here only 64 atoms count as its back, and the rest are free.", "known_errors": "This is one trajectory, and no yield or mean. The first collision changes smoothly with the aim and the energy, but what leaves and what damage stays can change wholly with a shift of a few tenths of an Å, as a real surface's vibrations would bring. The surface is undamaged, where one under a plasma is soon disordered. The electrons stay in their ground state, so an ion's neutralisation energy and any heating of the electrons are left out. Along the part of its path that lies no more than 1 Å outside the slab, Lindhard and Scharff's formula puts the projectile's loss to them at 2.6 eV (5% of its energy), which is only a rough guide for so slow an atom. The usual cells' sizes and frictions were tested with the learned potential NEP89 and a ZBL repulsion, on 780 impacts of Ar at 25 to 75 eV on 13 surfaces, against cells of about 800 to 1,500 atoms, which for the amorphous ones were wider but no deeper. The projectile's fate was the same in 97%, and the energy that it kept differed by a mean 0.4% of the impact's. Where either cell lost an atom off its top, both lost as many in about 70%. The counts of broken bonds differed by 28% of their mean. This sort of impact hasn't been checked against measurements.", "depths": "Depths count down from the host's top, which is the highest atom of its own elements in the slab at rest, outside any loose molecule, and are negative above that. Bonds are judged by distance.", "first_atoms_near_the_line_of_flight_in_r²SCAN": [{"atom": "Si", "depth_Å": 2.45, "off_the_line_by_Å": 0.53, "bonded_to": "4 Si", "its_shortest_bond_Å": 2.37}, {"atom": "Si", "depth_Å": 3.84, "off_the_line_by_Å": 1.39, "bonded_to": "4 Si", "its_shortest_bond_Å": 2.37}, {"atom": "Si", "depth_Å": 6.65, "off_the_line_by_Å": 1.96, "bonded_to": "4 Si", "its_shortest_bond_Å": 2.34}, {"atom": "Si", "depth_Å": 6.64, "off_the_line_by_Å": 1.98, "bonded_to": "4 Si", "its_shortest_bond_Å": 2.34}], "the_hardest_collision": {"about": "The step with the greatest force on the projectile, before anything had left. Its potential energy counts from the slab at rest and the projectile far away, and is a single point in each method on r²SCAN's structures. ", "fs": 44.7, "depth_Å": 1.28, "nearest_atom": "Si", "distance_Å": 1.38, "r²SCAN_force_eV_per_Å": 70.4, "the_projectile's_kinetic_energy_eV": 16.21, "potential_energy_eV": {"r²SCAN": 24.43, "r²SCAN+rVV10": 24.25, "PBEsol": 23.41, "RPBE": 25.03}, "the_methods'_spread": "1.62 eV, which is 3% of the impact's energy"}, "starting_structure": {"about": "36 atoms at and beneath the first contact, relaxed in r²SCAN. All places are in Cartesian Å, with x and y from the aim, and z from the host's top. The line of flight crosses x = y = 0 at z = 4.09.", "cell": [[10.872, 10.872, 0.0], [-10.872, 10.872, 0.0], [0.0, 0.0, 27.7]], "r²SCAN_gap_on_these_k-points_eV": 1.2, "atoms": ["Br 2.33 -0.37 2.10", "Br -0.37 2.34 2.10", "Br -0.39 -3.08 2.10", "Br -3.09 -0.38 2.10", "Br 5.05 2.35 2.10", "Si 2.84 -0.88 -0.01", "Si -0.88 2.85 0.00", "Si 0.12 -3.59 -0.01", "Si -3.60 0.13 0.00", "Si 4.55 -2.58 0.00", "Si -2.59 4.56 -0.01", "Si 1.83 -5.30 0.00", "Si -5.31 1.84 -0.01", "Si 5.56 1.84 -0.01", "Si 1.83 5.57 0.00", "Si -1.81 1.05 -1.20", "Si 0.91 3.77 -1.20", "Si -4.52 -1.66 -1.20", "Si 3.63 -4.38 -1.20", "Si 1.05 -1.80 -1.21", "Si 3.76 0.92 -1.21", "Si -1.67 -4.52 -1.21", "Si -4.39 3.64 -1.21", "Si -0.38 -0.37 -2.45", "Si 2.34 2.35 -2.45", "Si -3.10 -3.09 -2.45", "Si 2.34 -3.09 -2.69", "Si -3.09 2.34 -2.69", "Si 5.06 -0.38 -2.69", "Si -0.38 5.06 -2.69", "Si 0.98 0.99 -3.84", "Si -1.74 -1.73 -3.84", "Si 3.70 -1.73 -4.02", "Si -1.74 3.70 -4.02", "Si 2.31 -0.35 -5.29", "Si -0.35 2.31 -5.29"]}, "run_times": ["r²SCAN relaxation in VASP (192 atoms): 1,240 s on 32 vCPUs (AMD EPYC).", "single points of a free atom or molecule in VASP, in several spin states (r²SCAN), 2 runs (1 atoms): 32 to 36 s each on 16 vCPUs (AMD EPYC, Intel Xeon).", "a leg of a r²SCAN trajectory in VASP, 7 runs (193 atoms): 2,410 to 7,698 s each on 32 vCPUs (AMD EPYC, Intel Xeon).", "single points in VASP (r²SCAN, r²SCAN+rVV10, PBEsol, RPBE), 2 runs (192 to 193 atoms): 563 to 588 s each on 32 vCPUs (AMD EPYC, Intel Xeon).", "single points of a free atom or molecule in VASP, in several spin states (r²SCAN, r²SCAN+rVV10, PBEsol, RPBE) (1 atoms): 54 s on 16 vCPUs (AMD EPYC).", "r²SCAN single point in VASP, with Bader's charges by critic2 (192 atoms): 284 s on 32 vCPUs (AMD EPYC)."]}